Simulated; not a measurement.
{"formula": "Cs3GeS3", "space_group": "C2/m", "property": "orbital make-up of the electronic states", "method": {"name": "r²SCAN+rVV10, with Löwdin's projections of the states", "program": "our DFT code", "known_error": "In our tests on 61 crystals, our DFT code and VASP agreed within 0.05 eV on a centre and 1 point on a share nine times in ten, but another choice of orbitals often changes a share by 10 to 60% of itself, and typically moves a centre by 0.1 eV, or by 0.3 for an early metal's d and 0.7 for a metal's p."}, "notes": ["Our DFT code projects the states on free atoms' orbitals, made orthogonal by Löwdin's method, and our own script averages over energy, so counts and shares are approximate.", "A shell's centre is the mean energy of the middle 80% of its filled states, over all its element's atoms, and its marks are the means around their 10% and 90% points. Its count includes its share of the bonds, so a formally empty shell has one too.", "Energies are from the valence-band top, and states are counted down to −17 eV. A shell may have gaps between its marks, so its centre is a mean and needn't be a level. Weight in a distant band can pull a mark far out, and the centre too.", "The shares of the highest filled and the lowest empty state are means over any states that are degenerate with them. Those within 0.3 eV can differ, since a flatter band nearby can outweigh that state.", "The rest of the states lies in shells that aren't named, such as most elements' outer s, or in no orbital, as between the atoms. At the lowest empty state it is so large that the named shells are a poor description. Most metals' empty p shells aren't projected on, so their neighbours' counts and shares take in part of that weight.", "The empty d shell of Cs isn't projected on, so the other atoms' shares take in part of that weight.", "These states are calculated without spin–orbit coupling, which would split Cs 5p.", "The remaining notes are on the crystal's structure and ground state.", "The gap in r²SCAN+rVV10 is typically 20 to 30% too narrow, by our tests."], "structure": {"cell": {"a": 9.297, "b": 13.326, "c": 8.602, "beta": 115.08}, "sites": [["Cs", "4e", 0.25, 0.25, 0], ["Cs", "4h", 0, 0.1711, 0.5], ["Cs", "4i", 0.2721, 0, 0.3145], ["Ge", "4i", 0.3881, 0, 0.8507], ["S", "4i", 0.1509, 0, 0.8603], ["S", "8j", 0.0919, 0.363, 0.2893]], "relaxed_in": "r²SCAN+rVV10", "starting_structure": "a guess, made by putting other elements into another crystal's structure, and relaxing or resizing it with learned potentials"}, "values": {"filled_shells": {"Cs 5p": {"electrons_per_atom": 6.0, "centre_eV": -8.26, "lower_mark_eV": -8.7, "upper_mark_eV": -7.9}, "Ge 4s": {"electrons_per_atom": 1.2, "centre_eV": -9.02, "lower_mark_eV": -13.2, "upper_mark_eV": -5.0}, "Ge 4p": {"electrons_per_atom": 2.3, "centre_eV": null, "lower_mark_eV": null, "upper_mark_eV": -2.0}, "S 3p": {"electrons_per_atom": 5.0, "centre_eV": -1.51, "lower_mark_eV": -4.2, "upper_mark_eV": -0.6}}, "shares_within_0.3_eV_of_the_valence_band_top_percent": {"S 3p": 77, "Ge 4p": 11, "Ge 4s": 5, "the rest": 8}, "shares_within_0.3_eV_of_the_conduction_band_bottom_percent": {"S 3p": 31, "Ge 4s": 28, "Ge 4p": 3, "the rest": 38}, "shares_of_the_highest_filled_state_percent": {"S 3p": 79, "Ge 4p": 10, "Ge 4s": 4, "the rest": 7}, "shares_of_the_lowest_empty_state_percent": {"S 3p": 26, "Ge 4s": 24, "Ge 4p": 3, "the rest": 46}}, "ground_state": {"method": "r²SCAN+rVV10", "program": "our DFT code", "energy_above_hull_meV_per_atom": 0, "magnetic_order": "none"}, "notes_on_the_results": {"notes": ["Part of Ge 4p lies far down, among the s bands, which pull its lower mark down to −11.8 eV, and can pull its centre too, which comes out at −5.09 eV, so neither is given as a value.", "The highest energy at which Cs 5p holds most of the states is −7.78 eV, and the next band begins 0.20 eV above that."]}, "run_times": {"this_property": ["Our DFT code, r²SCAN+rVV10 single point with density of states (14 atoms, 4×4×4 k-mesh, 448-point k-mesh for the density of states): 34 s on 16 vCPUs (AMD EPYC)."]}}